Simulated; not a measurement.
{"series": "Ordered monolayers: R = dodecyl; bare β-Ga₂O₃(010), rebuilt into ridges; 4.37 molecules per nm²", "what_changes": "the head", "about": "These values are gathered from the members' own records, and the series may have further members that aren't given here. A pair of members is compared in the methods that have both. The methods disagree on it if two put it in opposite orders, each by more than any stated margin, and it's otherwise too close to tell if one is within that margin. Signs are counted likewise. A percentage is null where the mean size is within the margin. Agreement between methods doesn't show that they're right.", "quantities": [{"quantity": "the energy of the equation, per molecule, in eV", "methods_and_checks": ["Plane-wave PAW DFT in VASP 6.6.1, at 0 K with no vibrations. rev-vdW-DF2 relaxed the structures, and r²SCAN+rVV10, optB88-vdW and BEEF-vdW are single points on those. These calculations missed our marks against measured monolayers, as their changes of work function are off by 69 to 87%, mostly too negative, and their energies are unchecked. A second, harder search of 55 random layers found a packing over 0.1 eV lower for 3 of them, by up to 0.3 eV (16%). It moved their changes of work function, which depend strongly on the packing, by about 0.14 eV (12%) on average, and by up to 1.6 eV."], "members": [{"member": "R–COOH → RCOO* + H*", "optB88-vdW": -3.31}, {"member": "R–NH₂ → RNH₂*", "rev-vdW-DF2": -2.1, "r²SCAN+rVV10": -2.21, "optB88-vdW": -2.56, "BEEF-vdW": -1.75}, {"member": "R–OH → RO* + H*", "note": "One of the face's O has moved by 3.2 Å under the layer, and the values include that change of the face.", "rev-vdW-DF2": -2.36, "r²SCAN+rVV10": -2.57, "optB88-vdW": -2.83, "BEEF-vdW": -1.96}, {"member": "R–PO(OH)₂ → RPO₃H* + H*", "note": "Protons moved as it relaxed. In each cell the molecules have given 6 to the face, where by the equation they give 3. The values are of the relaxed structure. Protons have made water of 1 of the face's own O in each cell, which stays in the layer. One of the face's O has moved by 3.1 Å under the layer, and the values include that change of the face.", "rev-vdW-DF2": -3.76, "r²SCAN+rVV10": -4.17, "optB88-vdW": -4.33}, {"member": "R–SH → RS* + H*", "note": "One of the face's O has moved by 3.2 Å under the layer, and the values include that change of the face.", "rev-vdW-DF2": -2.61, "r²SCAN+rVV10": -2.78, "BEEF-vdW": -2.22}, {"member": "R–SO₃H → RSO₃* + H*", "note": "One of the face's Ga has moved by 0.8 Å under the layer, and the values include that change of the face.", "rev-vdW-DF2": -3.12, "r²SCAN+rVV10": -3.43, "optB88-vdW": -3.66, "BEEF-vdW": -2.71}]}, {"quantity": "the change of work function, in eV", "methods_and_checks": ["Plane-wave PAW DFT in VASP 6.6.1, at 0 K with no vibrations. rev-vdW-DF2 relaxed the structures, and r²SCAN+rVV10, optB88-vdW and BEEF-vdW are single points on those. These calculations missed our marks against measured monolayers, as their changes of work function are off by 69 to 87%, mostly too negative, and their energies are unchecked. A second, harder search of 55 random layers found a packing over 0.1 eV lower for 3 of them, by up to 0.3 eV (16%). It moved their changes of work function, which depend strongly on the packing, by about 0.14 eV (12%) on average, and by up to 1.6 eV."], "members": [{"member": "R–COOH → RCOO* + H*"}, {"member": "R–NH₂ → RNH₂*"}, {"member": "R–OH → RO* + H*", "note": "One of the face's O has moved by 3.2 Å under the layer, and the values include that change of the face."}, {"member": "R–PO(OH)₂ → RPO₃H* + H*", "note": "Protons moved as it relaxed. In each cell the molecules have given 6 to the face, where by the equation they give 3. The values are of the relaxed structure. Protons have made water of 1 of the face's own O in each cell, which stays in the layer. One of the face's O has moved by 3.1 Å under the layer, and the values include that change of the face."}, {"member": "R–SH → RS* + H*", "note": "One of the face's O has moved by 3.2 Å under the layer, and the values include that change of the face."}, {"member": "R–SO₃H → RSO₃* + H*", "note": "One of the face's Ga has moved by 0.8 Å under the layer, and the values include that change of the face.", "rev-vdW-DF2": -2.0, "optB88-vdW": -2.0}]}]}